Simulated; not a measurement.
{"material": "P-3m1 BaMg₂P₂(0001) on C2/c MgGeO₃(110)", "family": "junctions of semiconductors and insulators", "design": {"substrate": "MgGeO3", "film": "BaMg2P2", "fit": 1}, "method": "One abrupt interface between two stoichiometric slabs in vacuum, at 0 K, with the film strained to the substrate. Indices are on the axes of each space group's standard setting. Each crystal was relaxed beforehand in r²SCAN+rVV10 in VASP. The learned potential PET-MAD ranked its faces and endings, and with D3 chose the arrangement, and but for magnetic metals and some other magnets set the film's thinning and inner displacements and each slab's far face, which DFT holds as they are. r²SCAN+rVV10 in our DFT code (PAW, 480 eV, dipole correction) relaxed up to 6 Å on each side of the interface, and the same atoms of each slab alone, for up to three pairs of endings. The values are those of the pair with the highest work of separation less the cost of its two cuts, which is the potential's less what the bare slabs gain in DFT. Band edges are those of the unstrained bulk crystals in HSE06, plus any spin–orbit shift from r²SCAN in VASP, lined up by the atoms' potentials in each slab's middle, and followed to the interface along any field there.", "check_against_measurements": {"summary": "The valence offsets were compared with published measurements on 103 pairs, whatever face was measured, and the conduction offsets on 40, many of them derived from measured gaps. They were 0.91 and 0.93 eV off (root mean square). Half of the valence offsets were within 0.38 eV, but 19 missed by over 1 eV, and the worst by 3.9 eV. Sorted afterwards, those with a face that is said to be made neutral by a partly filled plane, or with a warning of a field, did no better than predicting no change, and those with a gap of over 6 eV were about 1.2 eV off. The work and the dipole are unchecked. About a fifth of the library was added after this comparison: most of its magnets, ordered alloys and semimetals, every crystal of over 24 atoms, and those with Pr, Nd or a noble gas.", "properties": {"valence offset": {"bar": "missed, with a mean error in a change of 0.92 eV, against a bar of 0.35 and 1.76 for predicting no change", "least_change_taken_as_resolved": "0.95 eV"}, "conduction offset": {"bar": "missed, with a mean error in a change of 0.70 eV, against a bar of 0.35 and 1.42 for predicting no change", "least_change_taken_as_resolved": "0.95 eV"}}}, "warnings": ["Nothing tests how far the two crystals would react in time, or whether this interface could be grown. Other faces, endings or oxygen contents can give very different values."], "substrate": {"formula": "MgGeO3", "space_group": "C2/c", "lattice_lengths_A": [9.559, 8.865, 5.145], "face": "(110)", "cells_in_the_ending": 1, "outer_planes_before_relaxing": "O, MgO at 0.6 Å, GeO at 1.2 Å, MgO at 1.6 Å", "on_the_relaxed_bare_face": "each element's outermost atom lies at a depth of 0.0 Å for O, 0.7 Å for Mg and 1.0 Å for Ge", "hse06_gap_eV": 4.59, "r2scan_rvv10_gap_without_spin_orbit_coupling_eV": 3.4, "spin_orbit_coupling_included": true, "bare_ionisation_energy_eV": 8.16, "bare_electron_affinity_eV": 3.58}, "film": {"formula": "BaMg2P2", "space_group": "P-3m1", "lattice_lengths_A": [4.35, 4.35, 7.578], "face": "(0001)", "cells_in_the_ending": 1, "outer_planes_before_relaxing": "Mg, P at 0.8 Å, Ba at 2.9 Å", "on_the_relaxed_bare_face": "each element's outermost atom lies at a depth of 0.0 Å for Mg, 0.6 Å for P and 2.7 Å for Ba", "note": "The lattice lengths are the unstrained crystal's, and the bare levels the strained film's.", "hse06_gap_eV": 1.76, "r2scan_rvv10_gap_without_spin_orbit_coupling_eV": 1.44, "spin_orbit_coupling_included": true, "bare_ionisation_energy_eV": 4.45, "bare_electron_affinity_eV": 2.69}, "fit": "6 cells of BaMg₂P₂(0001) on 3 of MgGeO₃(110), with [11-20] along [1-1-2], in 99.7 Å² and 270 atoms; the film is strained by +3.1% and −1.7% in the plane and −0.3% along its normal", "values": {"valence_offset_eV": 3.53, "conduction_offset_eV": 0.7, "work_of_separation_J_per_m2": 0.82, "shortest_distance_across_A": 1.97, "interface_dipole_eV": -0.18, "alignment": "staggered (type II), with the lower conduction edge in MgGeO₃ and the higher valence edge in BaMg₂P₂"}, "standard_errors": {}, "definitions": {"valence_offset_eV": "The film's valence edge less the substrate's.", "conduction_offset_eV": "The film's conduction edge less the substrate's.", "work_of_separation_J_per_m2": "The energy to part the interface into two relaxed slabs, with the film still strained.", "shortest_distance_across_A": "The shortest distance between an atom of the substrate and one of the film.", "interface_dipole_eV": "How far joining raises the film's levels against the substrate's, from where a common vacuum level puts them."}, "search": ["the learned potential PET-MAD, with D3's dispersion, relaxed 32 placings, and has a work of separation of 0.81 J/m² for this one", "MgGeO₃ ends, before relaxing and in one cell of its face, in O, MgO at 0.6 Å, GeO at 1.2 Å, MgO at 1.6 Å", "BaMg₂P₂ ends, before relaxing and in one cell of its face, in Mg, P at 0.8 Å, Ba at 2.9 Å"], "other_endings": [], "bonding": "shortest distance across 1.97 Å (Mg–O, the film's atom first); contacts within 1.17 times their covalent radii and 0.7 Å of both atoms' shortest: Mg–O 6.0 per nm² at 1.97–2.27 Å, P–Mg 3.0 per nm² at 2.72–2.90 Å, Mg–Mg 1.0 per nm² at 2.75 Å", "structure": {"cell_A": [[-6.012, 6.461, 0.0], [-9.424, -6.461, 0.0], [0.0, 0.0, 56.0]], "symbols": "O Mg O Ge O Mg O O Ge O O Ge O O Mg O Ge O Mg O O Mg O Ge O Mg O O Ge O O Ge O O Mg O Ge O Mg O O Mg O Ge O Mg O O Ge O O Ge O O Mg O Ge O Mg O O Mg O Ge O Mg O O Ge O O Ge O O Mg O Ge O Mg O O Mg O Ge O Mg O O Ge O O Ge O O Mg O Ge O Mg O O Mg O Ge O Mg O O Ge O O Ge O O Mg O Ge O Mg O O Mg O Ge O Mg O O Ge O O Ge O O Mg O Ge O Mg O O Mg O Ge O Mg O O Ge O O Ge O O Mg O Ge O Mg O O Mg O Ge O Mg O O Ge O O Ge O O Mg O Ge O Mg O Mg P Ba P Mg Mg P Ba P Mg Mg P Ba P Mg Mg P Ba P Mg Mg P Ba P Mg Mg P Ba P Mg Mg P Ba P Mg Mg P Ba P Mg Mg P Ba P Mg Mg P Ba P Mg Mg P Ba P Mg Mg P Ba P Mg Mg P Ba P Mg Mg P Ba P Mg Mg P Ba P Mg Mg P Ba P Mg Mg P Ba P Mg Mg P Ba P Mg", "substrate_atoms": 180, "positions_from_the_learned_potential_A": [[-0.71, -0.14, 7.34], [-6.56, 1.53, 8.0], [-7.31, 3.43, 7.97], [-6.63, 4.98, 8.36], [-8.28, 1.02, 8.7], [-8.94, 2.86, 9.13], [-4.04, -1.76, 8.95], [-5.54, 1.97, 9.63], [-3.2, -0.35, 9.72], [-1.51, -1.0, 9.92], [-7.99, 2.82, 10.94], [-6.3, 2.24, 11.14], [-9.06, -0.06, 11.26], [-4.57, -2.8, 11.82], [-6.48, 5.56, 11.88], [-6.4, 0.99, 12.33], [-8.89, 3.4, 12.39], [-8.14, 4.87, 12.8], [-8.17, 0.2, 13.09], [-8.98, 2.1, 13.52], [-4.77, -0.58, 13.85], [-5.59, 1.31, 14.27], [-6.48, 3.11, 14.57], [-4.87, -1.88, 15.01], [-7.35, 0.52, 15.01], [-8.17, 2.4, 15.42], [-3.17, -2.15, 15.56], [-9.85, 1.5, 16.08], [-2.3, -0.72, 16.24], [-6.61, 5.17, 16.48], [-7.15, 2.42, 17.34], [-5.45, 1.85, 17.58], [-3.05, -0.37, 17.73], [-9.73, 3.29, 18.25], [-4.73, -1.26, 18.39], [-5.54, 0.62, 18.81], [-8.02, 3.01, 18.81], [-7.27, 4.49, 19.25], [-2.15, -0.18, 19.54], [-8.12, 1.72, 19.97], [-3.91, -0.96, 20.3], [-9.87, 0.93, 20.72], [-5.62, 2.72, 21.01], [-4.0, -2.28, 21.4], [-6.49, 0.14, 21.53], [-7.3, 2.02, 21.88], [-8.34, 3.93, 22.04], [-8.97, 1.15, 22.56], [-7.42, 5.34, 22.67], [-4.88, -1.71, 22.86], [-6.25, 2.07, 23.84], [-9.76, 1.49, 24.04], [-2.06, -0.89, 24.24], [-8.82, 2.83, 24.84], [-3.79, -1.68, 24.59], [-9.96, 0.17, 25.12], [-7.13, 2.47, 25.37], [-6.3, 3.94, 25.92], [-1.28, -0.48, 26.03], [-7.12, 1.05, 26.32], [-11.0, -0.14, 7.34], [-10.83, -4.93, 8.0], [-11.59, -3.03, 7.97], [-10.91, -1.48, 8.36], [-3.13, 1.02, 8.7], [-3.79, 2.86, 9.13], [-4.91, 4.7, 8.95], [-9.82, -4.49, 9.63], [-13.49, -0.35, 9.72], [-11.8, -1.0, 9.92], [-2.85, 2.82, 10.94], [-10.58, -4.22, 11.14], [-3.92, -0.06, 11.26], [-5.44, 3.66, 11.82], [-10.76, -0.9, 11.88], [-1.26, 0.99, 12.33], [-3.75, 3.4, 12.39], [-12.42, -1.6, 12.8], [-3.02, 0.2, 13.09], [-3.84, 2.1, 13.52], [-5.64, 5.88, 13.85], [-9.87, -5.15, 14.27], [-10.76, -3.35, 14.57], [-5.73, 4.58, 15.01], [-2.2, 0.52, 15.01], [-3.02, 2.4, 15.42], [-4.03, 4.31, 15.56], [-4.7, 1.5, 16.08], [-12.59, -0.72, 16.24], [-10.88, -1.29, 16.48], [-11.43, -4.04, 17.34], [-9.73, -4.61, 17.58], [-13.34, -0.37, 17.73], [-4.58, 3.29, 18.25], [-5.59, 5.2, 18.39], [-9.82, -5.84, 18.81], [-2.88, 3.01, 18.81], [-11.55, -1.97, 19.25], [-12.44, -0.18, 19.54], [-2.97, 1.72, 19.97], [-14.2, -0.96, 20.3], [-4.73, 0.93, 20.72], [-9.91, -3.73, 21.03], [-4.86, 4.18, 21.41], [-1.33, 0.15, 21.51], [-2.16, 2.04, 21.88], [-12.6, -2.53, 22.03], [-3.81, 1.16, 22.55], [-11.75, -1.09, 22.71], [-5.74, 4.74, 22.89], [-10.58, -4.24, 23.89], [-4.55, 1.47, 24.06], [-12.53, -0.81, 24.21], [-3.77, 2.93, 24.81], [-4.83, 4.79, 24.73], [-4.58, 0.1, 25.1], [-11.49, -3.74, 25.39], [-10.78, -2.24, 25.98], [-11.75, -0.21, 25.93], [-2.12, 1.3, 26.34], [-5.85, -0.14, 7.34], [-11.7, 1.53, 8.0], [-6.44, -3.03, 7.97], [-5.77, -1.48, 8.36], [-13.42, 1.02, 8.7], [-8.07, -3.6, 9.13], [-9.19, -1.76, 8.95], [-10.68, 1.97, 9.63], [-8.35, -0.35, 9.72], [-6.66, -1.0, 9.92], [-7.13, -3.64, 10.94], [-11.45, 2.24, 11.14], [-14.21, -0.06, 11.26], [-9.71, -2.8, 11.82], [-5.61, -0.9, 11.88], [-11.55, 0.99, 12.33], [-8.03, -3.06, 12.39], [-7.27, -1.6, 12.8], [-13.31, 0.2, 13.09], [-8.12, -4.36, 13.52], [-9.92, -0.58, 13.85], [-10.74, 1.31, 14.27], [-5.62, -3.35, 14.57], [-10.01, -1.88, 15.01], [-12.49, 0.52, 15.01], [-7.3, -4.06, 15.42], [-8.31, -2.15, 15.56], [-8.98, -4.96, 16.08], [-7.44, -0.72, 16.24], [-5.74, -1.29, 16.48], [-6.29, -4.04, 17.34], [-10.6, 1.85, 17.58], [-8.19, -0.37, 17.73], [-8.86, -3.17, 18.25], [-9.87, -1.26, 18.39], [-10.69, 0.62, 18.81], [-7.16, -3.45, 18.81], [-6.41, -1.97, 19.25], [-7.3, -0.18, 19.54], [-7.25, -4.74, 19.97], [-9.05, -0.96, 20.3], [-9.0, -5.53, 20.72], [-10.77, 2.71, 21.0], [-9.16, -2.26, 21.43], [-11.64, 0.15, 21.51], [-12.47, 2.03, 21.86], [-7.47, -2.53, 22.02], [-8.15, -5.29, 22.59], [-6.58, -1.12, 22.7], [-10.05, -1.67, 22.9], [-11.46, 2.12, 23.77], [-8.92, -4.96, 24.08], [-7.26, -0.97, 24.28], [-8.09, -3.49, 24.79], [-9.13, -1.61, 24.74], [-15.03, 0.17, 25.19], [-6.33, -3.69, 25.22], [-5.19, -2.47, 25.75], [-6.16, -0.66, 25.94], [-12.49, 1.54, 26.4], [-10.62, -3.64, 48.66], [-8.23, -4.38, 48.11], [-0.57, 0.29, 45.95], [-10.61, -3.67, 43.87], [-8.21, -4.4, 43.11], [-10.62, -3.65, 41.26], [-8.22, -4.39, 40.5], [-0.56, 0.28, 38.41], [-10.61, -3.67, 36.31], [-8.21, -4.4, 35.55], [-10.62, -3.65, 33.7], [-8.22, -4.39, 32.94], [-0.47, 0.13, 30.77], [-10.32, -3.9, 29.08], [-7.92, -4.61, 27.83], [-6.47, -2.57, 48.66], [-10.1, 3.16, 48.11], [-11.86, 1.37, 45.95], [-6.47, -2.59, 43.87], [-10.08, 3.13, 43.11], [-6.47, -2.58, 41.26], [-10.09, 3.15, 40.5], [-11.85, 1.36, 38.41], [-6.47, -2.59, 36.31], [-10.08, 3.13, 35.55], [-6.47, -2.58, 33.7], [-10.09, 3.15, 32.94], [-11.94, 1.31, 30.81], [-6.73, -2.16, 28.41], [-10.42, 3.32, 27.78], [-2.33, -1.49, 48.66], [-5.95, 4.24, 48.11], [-7.72, 2.44, 45.95], [-2.32, -1.51, 43.87], [-5.94, 4.21, 43.11], [-2.33, -1.5, 41.26], [-5.95, 4.23, 40.5], [-7.71, 2.43, 38.41], [-2.32, -1.51, 36.31], [-5.94, 4.21, 35.55], [-2.33, -1.5, 33.7], [-5.95, 4.23, 32.94], [-7.79, 2.52, 30.83], [-2.33, -1.51, 28.36], [-5.84, 4.0, 27.95], [-13.62, -0.41, 48.66], [-11.23, -1.15, 48.11], [-3.57, 3.52, 45.95], [-13.61, -0.44, 43.87], [-11.22, -1.17, 43.11], [-13.62, -0.42, 41.26], [-11.23, -1.16, 40.5], [-3.57, 3.51, 38.41], [-13.61, -0.44, 36.31], [-11.22, -1.17, 35.55], [-13.62, -0.42, 33.7], [-11.23, -1.16, 32.94], [-3.47, 3.47, 30.86], [-13.37, -0.74, 28.36], [-10.87, -1.68, 28.11], [-9.48, 0.66, 48.66], [-7.09, -0.07, 48.11], [-8.85, -1.86, 45.95], [-9.47, 0.64, 43.87], [-7.08, -0.1, 43.11], [-9.48, 0.65, 41.26], [-7.09, -0.08, 40.5], [-8.85, -1.88, 38.41], [-9.47, 0.64, 36.31], [-7.08, -0.1, 35.55], [-9.48, 0.65, 33.7], [-7.09, -0.08, 32.94], [-8.8, -1.83, 30.88], [-9.73, 0.73, 28.8], [-7.37, 0.44, 28.19], [-5.34, 1.74, 48.66], [-2.95, 1.01, 48.11], [-4.71, -0.79, 45.95], [-5.33, 1.72, 43.87], [-2.93, 0.98, 43.11], [-5.34, 1.73, 41.26], [-2.94, 1.0, 40.5], [-4.7, -0.8, 38.41], [-5.33, 1.72, 36.31], [-2.93, 0.98, 35.55], [-5.34, 1.73, 33.7], [-2.94, 1.0, 32.94], [-4.74, -0.79, 30.73], [-5.28, 1.74, 29.02], [-2.89, 1.08, 28.14]], "relaxed_positions_A": [[-0.71, -0.14, 7.34], [-6.56, 1.53, 8.0], [-7.31, 3.43, 7.97], [-6.63, 4.98, 8.36], [-8.28, 1.02, 8.7], [-8.94, 2.86, 9.13], [-4.04, -1.76, 8.95], [-5.54, 1.97, 9.63], [-3.2, -0.35, 9.72], [-1.51, -1.0, 9.92], [-7.99, 2.82, 10.94], [-6.3, 2.24, 11.14], [-9.06, -0.06, 11.26], [-4.57, -2.8, 11.82], [-6.48, 5.56, 11.88], [-6.4, 0.99, 12.33], [-8.89, 3.4, 12.39], [-8.14, 4.87, 12.8], [-8.17, 0.2, 13.09], [-8.98, 2.1, 13.52], [-4.77, -0.58, 13.85], [-5.59, 1.31, 14.27], [-6.48, 3.11, 14.57], [-4.87, -1.88, 15.01], [-7.35, 0.52, 15.01], [-8.17, 2.4, 15.42], [-3.17, -2.15, 15.56], [-9.85, 1.5, 16.08], [-2.3, -0.72, 16.24], [-6.61, 5.17, 16.48], [-7.15, 2.42, 17.34], [-5.45, 1.85, 17.58], [-3.05, -0.37, 17.73], [-9.73, 3.29, 18.25], [-4.73, -1.26, 18.39], [-5.54, 0.62, 18.81], [-8.02, 3.01, 18.81], [-7.27, 4.49, 19.25], [-2.15, -0.18, 19.54], [-8.12, 1.72, 19.97], [-3.91, -0.96, 20.3], [-9.87, 0.93, 20.72], [-5.62, 2.73, 20.99], [-4.0, -2.28, 21.41], [-6.49, 0.13, 21.51], [-7.29, 2.02, 21.91], [-8.33, 3.93, 22.01], [-8.98, 1.17, 22.54], [-7.41, 5.34, 22.67], [-4.87, -1.7, 22.87], [-6.26, 2.06, 23.82], [-9.77, 1.5, 24.03], [-2.06, -0.87, 24.22], [-8.82, 2.85, 24.79], [-3.78, -1.67, 24.63], [-9.98, 0.18, 25.09], [-7.14, 2.47, 25.35], [-6.32, 3.94, 25.89], [-1.28, -0.48, 26.04], [-7.14, 1.05, 26.29], [-11.0, -0.14, 7.34], [-10.83, -4.93, 8.0], [-11.59, -3.03, 7.97], [-10.91, -1.48, 8.36], [-3.13, 1.02, 8.7], [-3.79, 2.86, 9.13], [-4.91, 4.7, 8.95], [-9.82, -4.49, 9.63], [-13.49, -0.35, 9.72], [-11.8, -1.0, 9.92], [-2.85, 2.82, 10.94], [-10.58, -4.22, 11.14], [-3.92, -0.06, 11.26], [-5.44, 3.66, 11.82], [-10.76, -0.9, 11.88], [-1.26, 0.99, 12.33], [-3.75, 3.4, 12.39], [-12.42, -1.6, 12.8], [-3.02, 0.2, 13.09], [-3.84, 2.1, 13.52], [-5.64, 5.88, 13.85], [-9.87, -5.15, 14.27], [-10.76, -3.35, 14.57], [-5.73, 4.58, 15.01], [-2.2, 0.52, 15.01], [-3.02, 2.4, 15.42], [-4.03, 4.31, 15.56], [-4.7, 1.5, 16.08], [-12.59, -0.72, 16.24], [-10.88, -1.29, 16.48], [-11.43, -4.04, 17.34], [-9.73, -4.61, 17.58], [-13.34, -0.37, 17.73], [-4.58, 3.29, 18.25], [-5.59, 5.2, 18.39], [-9.82, -5.84, 18.81], [-2.88, 3.01, 18.81], [-11.55, -1.97, 19.25], [-12.44, -0.18, 19.54], [-2.97, 1.72, 19.97], [-14.2, -0.96, 20.3], [-4.73, 0.93, 20.72], [-9.91, -3.72, 21.0], [-4.85, 4.18, 21.43], [-1.33, 0.14, 21.49], [-2.15, 2.04, 21.91], [-12.59, -2.52, 22.01], [-3.82, 1.17, 22.54], [-11.74, -1.09, 22.71], [-5.73, 4.75, 22.89], [-10.59, -4.25, 23.87], [-4.55, 1.47, 24.06], [-12.53, -0.8, 24.21], [-3.76, 2.95, 24.78], [-4.82, 4.81, 24.77], [-4.59, 0.1, 25.09], [-11.49, -3.75, 25.38], [-10.78, -2.25, 25.95], [-11.75, -0.2, 25.96], [-2.16, 1.28, 26.3], [-5.85, -0.14, 7.34], [-11.7, 1.53, 8.0], [-6.44, -3.03, 7.97], [-5.77, -1.48, 8.36], [-13.42, 1.02, 8.7], [-8.07, -3.6, 9.13], [-9.19, -1.76, 8.95], [-10.68, 1.97, 9.63], [-8.35, -0.35, 9.72], [-6.66, -1.0, 9.92], [-7.13, -3.64, 10.94], [-11.45, 2.24, 11.14], [-14.21, -0.06, 11.26], [-9.71, -2.8, 11.82], [-5.61, -0.9, 11.88], [-11.55, 0.99, 12.33], [-8.03, -3.06, 12.39], [-7.27, -1.6, 12.8], [-13.31, 0.2, 13.09], [-8.12, -4.36, 13.52], [-9.92, -0.58, 13.85], [-10.74, 1.31, 14.27], [-5.62, -3.35, 14.57], [-10.01, -1.88, 15.01], [-12.49, 0.52, 15.01], [-7.3, -4.06, 15.42], [-8.31, -2.15, 15.56], [-8.98, -4.96, 16.08], [-7.44, -0.72, 16.24], [-5.74, -1.29, 16.48], [-6.29, -4.04, 17.34], [-10.6, 1.85, 17.58], [-8.19, -0.37, 17.73], [-8.86, -3.17, 18.25], [-9.87, -1.26, 18.39], [-10.69, 0.62, 18.81], [-7.16, -3.45, 18.81], [-6.41, -1.97, 19.25], [-7.3, -0.18, 19.54], [-7.25, -4.74, 19.97], [-9.05, -0.96, 20.3], [-9.0, -5.53, 20.72], [-10.77, 2.72, 20.97], [-9.16, -2.26, 21.45], [-11.64, 0.14, 21.49], [-12.46, 2.03, 21.88], [-7.46, -2.52, 22.0], [-8.16, -5.27, 22.57], [-6.57, -1.12, 22.71], [-10.04, -1.66, 22.91], [-11.47, 2.13, 23.76], [-8.92, -4.96, 24.07], [-7.25, -0.96, 24.28], [-8.1, -3.47, 24.75], [-9.13, -1.59, 24.79], [-15.03, 0.18, 25.17], [-6.35, -3.69, 25.22], [-5.19, -2.48, 25.73], [-6.15, -0.67, 25.98], [-12.52, 1.54, 26.38], [-10.64, -3.68, 48.63], [-8.25, -4.41, 48.08], [-0.59, 0.26, 45.92], [-10.63, -3.7, 43.84], [-8.24, -4.44, 43.08], [-10.64, -3.69, 41.23], [-8.24, -4.42, 40.47], [-0.58, 0.24, 38.38], [-10.63, -3.7, 36.29], [-8.24, -4.44, 35.52], [-10.64, -3.69, 33.67], [-8.24, -4.42, 32.91], [-0.51, 0.1, 30.77], [-10.33, -3.95, 29.02], [-7.95, -4.61, 27.82], [-6.5, -2.6, 48.63], [-10.12, 3.13, 48.08], [-11.88, 1.33, 45.92], [-6.49, -2.63, 43.84], [-10.1, 3.1, 43.08], [-6.49, -2.61, 41.23], [-10.11, 3.11, 40.47], [-11.87, 1.32, 38.38], [-6.49, -2.63, 36.29], [-10.1, 3.1, 35.52], [-6.49, -2.61, 33.67], [-10.11, 3.11, 32.91], [-11.93, 1.25, 30.85], [-6.76, -2.14, 28.35], [-10.44, 3.28, 27.75], [-2.35, -1.52, 48.63], [-5.97, 4.2, 48.08], [-7.74, 2.41, 45.92], [-2.34, -1.55, 43.84], [-5.96, 4.18, 43.08], [-2.35, -1.54, 41.23], [-5.97, 4.19, 40.47], [-7.73, 2.4, 38.38], [-2.34, -1.55, 36.29], [-5.96, 4.18, 35.52], [-2.35, -1.54, 33.67], [-5.97, 4.19, 32.91], [-7.8, 2.48, 30.84], [-2.37, -1.53, 28.3], [-5.87, 3.97, 27.92], [-13.64, -0.45, 48.63], [-11.25, -1.18, 48.08], [-3.59, 3.49, 45.92], [-13.64, -0.47, 43.84], [-11.24, -1.21, 43.08], [-13.64, -0.46, 41.23], [-11.25, -1.19, 40.47], [-3.59, 3.47, 38.38], [-13.64, -0.47, 36.29], [-11.24, -1.21, 35.52], [-13.64, -0.46, 33.67], [-11.25, -1.19, 32.91], [-3.49, 3.43, 30.85], [-13.38, -0.79, 28.28], [-10.87, -1.71, 28.08], [-9.5, 0.63, 48.63], [-7.11, -0.1, 48.08], [-8.87, -1.9, 45.92], [-9.49, 0.61, 43.84], [-7.1, -0.13, 43.08], [-9.5, 0.62, 41.23], [-7.11, -0.12, 40.47], [-8.87, -1.91, 38.38], [-9.49, 0.61, 36.29], [-7.1, -0.13, 35.52], [-9.5, 0.62, 33.67], [-7.11, -0.12, 32.91], [-8.81, -1.89, 30.87], [-9.79, 0.72, 28.71], [-7.41, 0.45, 28.16], [-5.36, 1.71, 48.63], [-2.97, 0.97, 48.08], [-4.73, -0.82, 45.92], [-5.35, 1.68, 43.84], [-2.95, 0.95, 43.08], [-5.36, 1.69, 41.23], [-2.96, 0.96, 40.47], [-4.72, -0.83, 38.38], [-5.35, 1.68, 36.29], [-2.95, 0.95, 35.52], [-5.36, 1.69, 33.67], [-2.96, 0.96, 32.91], [-4.76, -0.82, 30.73], [-5.31, 1.72, 28.98], [-2.94, 1.07, 28.1]], "largest_force_eV_per_A": 0.048}, "run_times": ["structure search with the learned potential PET-MAD and D3 (270 atoms): 580 s on 16 vCPUs (Intel Xeon).", "r²SCAN+rVV10 potentials and edges of a bulk crystal in our DFT code, 2 runs (5 to 20 atoms): 4 to 7 s each on 16 vCPUs (AMD EPYC).", "HSE06 band edges of a bulk crystal in our DFT code, 2 runs (5 to 20 atoms): 8 to 10 s each on 16 vCPUs (AMD EPYC).", "r²SCAN+rVV10 relaxation of a slab in our DFT code, 3 runs (90 to 270 atoms): 84 to 995 s each on 16 vCPUs (AMD EPYC).", "r²SCAN+rVV10 single point of a slab in our DFT code, 3 runs (90 to 270 atoms): 64 to 519 s each on 16 vCPUs (AMD EPYC)."]}